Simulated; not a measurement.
{"formula": "Cs4EuSn3Se9", "space_group": "R3", "property": "orbital make-up of the electronic states", "method": {"name": "r²SCAN+rVV10, with Löwdin's projections of the states", "program": "our DFT code", "known_error": "In our tests on 61 crystals, our DFT code and VASP agreed within 0.05 eV on a centre and 1 point on a share nine times in ten, but another choice of orbitals often changes a share by 10 to 60% of itself, and typically moves a centre by 0.1 eV, or by 0.3 for an early metal's d and 0.7 for a metal's p."}, "notes": ["Our DFT code projects the states on free atoms' orbitals, made orthogonal by Löwdin's method, and our own script averages over energy, so counts and shares are approximate.", "A shell's centre is the mean energy of the middle 80% of its filled states, over all its element's atoms, and its marks are the means around their 10% and 90% points. Its count includes its share of the bonds, so a formally empty shell has one too.", "Energies are from the valence-band top, and states are counted down to −12 eV, or −17 for Cs 5p, Eu 5d, Sn 5s, Sn 5p and Se 4p. A shell may have gaps between its marks, so its centre is a mean and needn't be a level. Weight in a distant band can pull a mark far out, and the centre too.", "The shares of the highest filled and the lowest empty state are means over any states that are degenerate with them. Those within 0.3 eV can differ, since a flatter band nearby can outweigh that state.", "The rest of the states lies in shells that aren't named, such as most elements' outer s, or in no orbital, as between the atoms. Most metals' empty p shells aren't projected on, so their neighbours' counts and shares take in part of that weight.", "The empty d shell of Cs isn't projected on, so the other atoms' shares take in part of that weight.", "The d shell of Eu is wide enough to take in part of the neighbours' states, so its weight in the filled states can be too high.", "The remaining notes are on the crystal's structure and ground state.", "r²SCAN can make the volume of a compound of divalent Eu 5% too small.", "r²SCAN puts europium's filled 4f states too high, so the real gap may be much wider than r²SCAN's.", "The ground state's two gaps alone don't show whether spin–orbit coupling has inverted the bands.", "With spin–orbit coupling a gap in r²SCAN+rVV10 is usually too narrow, unless the bands are inverted, so it needn't be nearer the real one than the gap without.", "r²SCAN+rVV10 can choose the wrong magnetic order, or give one to a crystal that really has none."], "caution": "The crystal's structure or ground state is in some doubt; see the notes after the results.", "structure": {"cell": {"a": 14.451, "c": 9.72}, "sites": [["Cs", "3a", 0, 0, 0], ["Cs", "9b", 0.0026, 0.4408, 0.3189], ["Eu", "3a", 0, 0, 0.4645], ["Sn", "9b", 0.0163, 0.5742, 0.9165], ["Se", "9b", 0.0309, 0.595, 0.6532], ["Se", "9b", 0.0308, 0.1908, 0.2962], ["Se", "9b", 0.1705, 0.1166, 0.6835]], "relaxed_in": "r²SCAN+rVV10", "starting_structure": "a guess, made by putting other elements into another crystal's structure, and relaxing or resizing it with learned potentials"}, "values": {"filled_shells": {"Cs 5p": {"electrons_per_atom": 6.0, "centre_eV": -9.78, "lower_mark_eV": -10.1, "upper_mark_eV": -9.5}, "Eu 5d": {"electrons_per_atom": 1.3, "centre_eV": null, "lower_mark_eV": null, "upper_mark_eV": -2.5}, "Eu 4f": {"electrons_per_atom": 6.9, "centre_eV": -0.07, "lower_mark_eV": -0.1, "upper_mark_eV": 0.0}, "Sn 5s": {"electrons_per_atom": 1.3, "centre_eV": -9.35, "lower_mark_eV": -14.7, "upper_mark_eV": -7.1}, "Sn 5p": {"electrons_per_atom": 2.1, "centre_eV": null, "lower_mark_eV": null, "upper_mark_eV": -3.6}, "Se 4p": {"electrons_per_atom": 4.7, "centre_eV": -3.29, "lower_mark_eV": -5.9, "upper_mark_eV": -2.2}}, "shares_within_0.3_eV_of_the_valence_band_top_percent": {"Eu 4f": 97, "Se 4p": 2, "Sn 5s": 1, "the rest": 1}, "shares_within_0.3_eV_of_the_conduction_band_bottom_percent": {"Se 4p": 47, "Sn 5s": 29, "Eu 5d": 5, "Eu 4f": 5, "Sn 5p": 2, "the rest": 13}, "shares_of_the_highest_filled_state_percent": {"Eu 4f": 96, "Se 4p": 3, "the rest": 1}, "shares_of_the_lowest_empty_state_percent": {"Se 4p": 41, "Sn 5s": 21, "Sn 5p": 1, "the rest": 37}, "other_spins_edge_below_the_valence_band_top_eV": 1.91, "other_spins_edge_above_the_conduction_band_bottom_eV": 0.01, "top_and_bottom_have_opposite_spins": true}, "ground_state": {"method": "r²SCAN+rVV10", "program": "our DFT code", "energy_above_hull_meV_per_atom": 0, "magnetic_order": "ferromagnetic", "kind_of_order_is_decided_in_this_method": false}, "notes_on_the_results": {"notes": ["Part of Eu 5d lies far down, among the s bands, which pull its lower mark down to −13.7 eV, and can pull its centre too, which comes out at −5.20 eV, so neither is given as a value.", "Part of Sn 5p lies far down, among the s bands, which pull its lower mark down to −13.9 eV, and can pull its centre too, which comes out at −6.40 eV, so neither is given as a value.", "The highest energy at which Cs 5p holds most of the states is −9.50 eV, and the next band begins 0.75 eV above that.", "These states are calculated without spin–orbit coupling, which would split Cs 5p, Eu 4f, Se 4p and Sn 5p, and could mix or swap the make-up of the band edges.", "The remaining notes are on the crystal's structure and ground state.", "The magnetic order is undecided, since the lowest states are too close to rank with confidence. The spins lie 9.0 Å or more apart and hardly couple, so they would be paramagnetic at all but the lowest temperatures."]}, "run_times": {"this_property": ["Our DFT code, r²SCAN+rVV10 single point with density of states (17 atoms, 4×4×4 k-mesh, 8×8×8 k-mesh for the density of states, spin-polarised): 10 min on 16 vCPUs (Intel Xeon)."]}}